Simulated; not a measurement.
{"material": "P6₃/mmc NiAs(10-10) on F-43m AlAs(110)", "family": "metals on semiconductors and insulators", "design": {"substrate": "AlAs", "film": "NiAs", "fit": 1}, "method": "One abrupt interface between two stoichiometric slabs in vacuum, at 0 K, with the film strained to the substrate. Indices are on the axes of each space group's standard setting. Each crystal was relaxed beforehand in r²SCAN+rVV10 in VASP. The learned potential PET-MAD ranked its faces and endings, and with D3 chose the arrangement, and but for magnetic metals and some other magnets set the film's thinning and inner displacements and each slab's far face, which DFT holds as they are. r²SCAN+rVV10 in our DFT code (PAW, 480 eV, dipole correction) relaxed up to 6 Å on each side of the interface, and the same atoms of each slab alone, for up to three pairs of endings. The values are those of the pair with the highest work of separation less the cost of its two cuts, which is the potential's less what the bare slabs gain in DFT. Band edges are those of the unstrained bulk crystals in HSE06, plus any spin–orbit shift from r²SCAN in VASP, lined up by the atoms' potentials in each slab's middle, and followed to the interface along any field there.", "check_against_measurements": {"summary": "The barriers were compared with published measurements on 249 pairs, whatever face was measured and with a pair's two barriers related by its measured gap, and were 0.45 eV off for electrons and 0.53 for holes (root mean square), with the largest misses on wide gaps. Their differences between two substrates under one metal beat predicting none, though for electrons only narrowly without the gaps of over 5 eV, but those between two metals on one substrate didn't: they were 0.44 eV off against 0.38, though 70% of those measured at 0.2 eV or more had the right sign. The works were compared with those of 62 pairs, mostly from liquid drops on ceramics or glass and then raised by 28% (the median by which the solid metals' calculated surface energies exceed their liquids' measured surface tensions), and were 0.76 J/m² too high on average, most of all on nitrides, SiC and diamond, and their differences were worse than predicting none (1.04 against 0.54 J/m²). The dipole is unchecked. Where two metals' barriers were calculated to differ by 0.65 eV or more, the measured difference was typically a third of that, so a ranking of metals is the calculation's, and may not hold in real contacts. The 25 electron barriers that were calculated at 0.6 eV or less, with 1.5 eV or more for holes, were 0.5 eV too low on average. About a fifth of the library was added after this comparison: most of its magnets, ordered alloys and semimetals, every crystal of over 24 atoms, and those with Pr, Nd or a noble gas. Eleven electron barriers with those metals, seven of them Cr's, were then 0.77 eV off, or 0.43 without Cr on BN, which was 2.2 eV too low. Three more were stopped unfinished.", "properties": {"electron barrier": {"bar": "missed, with an error in a change of substrate of 0.63 eV, against a bar of 0.40 and 1.31 for predicting no change", "least_change_taken_as_resolved": "0.65 eV"}, "hole barrier": {"bar": "missed, with an error in a change of substrate of 0.80 eV, against a bar of 0.40 and 1.71 for predicting no change", "least_change_taken_as_resolved": "0.8 eV"}}, "failed": {"a barrier's change between two metals on one substrate": "an error of 0.44 eV, against a bar of 0.40 and 0.38 for predicting no change", "work of separation": "an error in a change of 1.04 J/m², against a bar of 0.45 and 0.54 for predicting no change"}}, "known_limit": "Against measurements of liquid metals on crystals with a gap, this method's works of separation did worse than predicting no change. They are those of ideal, clean faces, and can be many times the measured ones, above all on diamond, SiC and nitrides. Our DFT code often warns that a k-mesh, which is shifted off Γ, lacks the crystal's symmetry. For 107 bulk crystals with that warning, the HSE06 gaps were within 0.1 eV of VASP's. Its effect on the slabs is untested.", "warnings": ["Nothing tests how far the two crystals would react in time, or whether this interface could be grown. Other faces, endings or oxygen contents can give very different values."], "substrate": {"formula": "AlAs", "space_group": "F-43m", "lattice_lengths_A": [5.667, 5.667, 5.667], "face": "(110)", "cells_in_the_ending": 1, "outer_planes_before_relaxing": "AlAs, AlAs at 2.0 Å", "on_the_relaxed_bare_face": "each element's outermost atom lies at a depth of 0.0 Å for As and 0.7 Å for Al", "hse06_gap_eV": 1.98, "r2scan_rvv10_gap_without_spin_orbit_coupling_eV": 1.76, "spin_orbit_coupling_included": true, "bare_ionisation_energy_eV": 5.74, "bare_electron_affinity_eV": 3.76}, "film": {"formula": "NiAs", "space_group": "P6_3/mmc", "lattice_lengths_A": [3.593, 3.593, 4.999], "face": "(10-10)", "cells_in_the_ending": 1, "outer_planes_before_relaxing": "As, Ni₂ at 1.0 Å, As at 2.1 Å", "on_the_relaxed_bare_face": "each element's outermost atom lies at a depth of 0.0 Å for As and 1.1 Å for Ni", "note": "The lattice lengths are the unstrained crystal's, and the bare levels the strained film's.", "bare_work_function_eV": 4.95}, "fit": "4 cells of NiAs(10-10) on 3 of AlAs(110), with [1-210] along [1-1-2], in 68.1 Å² and 118 atoms; the film is strained by −1.8% and −3.4% in the plane and +2.9% along its normal", "values": {"electron_barrier_eV": 0.93, "hole_barrier_eV": 1.05, "work_of_separation_J_per_m2": 0.86, "shortest_distance_across_A": 2.41, "interface_dipole_eV": 0.26}, "standard_errors": {}, "definitions": {"electron_barrier_eV": "The substrate's conduction edge less the Fermi level.", "hole_barrier_eV": "The Fermi level less the substrate's valence edge.", "work_of_separation_J_per_m2": "The energy to part the interface into two relaxed slabs, with the film still strained.", "shortest_distance_across_A": "The shortest distance between an atom of the substrate and one of the film.", "interface_dipole_eV": "How far joining raises the film's levels against the substrate's, from where a common vacuum level puts them."}, "search": ["the learned potential PET-MAD, with D3's dispersion, relaxed 32 placings, and has a work of separation of 1.01 J/m² for this one", "AlAs ends, before relaxing and in one cell of its face, in AlAs, AlAs at 2.0 Å", "NiAs ends, before relaxing and in one cell of its face, in As, Ni₂ at 1.0 Å, As at 2.1 Å"], "other_endings": [], "bonding": "shortest distance across 2.41 Å (As–Al, the film's atom first); contacts within 1.17 times their covalent radii and 0.7 Å of both atoms' shortest: As–Al 2.9 per nm² at 2.41–2.45 Å, As–As 2.9 per nm² at 2.44–2.46 Å, Ni–As 1.5 per nm² at 2.50 Å, Ni–Al 2.9 per nm² at 2.58–2.66 Å", "structure": {"cell_A": [[4.007, 5.667, 0.0], [-8.015, 5.667, 0.0], [0.0, 0.0, 43.2]], "symbols": "Al As Al As Al As Al As Al As Al As Al As Al As Al As Al As Al As Al As Al As Al As Al As Al As Al As Al As Al As Al As Al As Al As Al As Al As Al As Al As Al As As Ni Ni As As Ni Ni As As Ni Ni As As Ni Ni As As Ni Ni As As Ni Ni As As Ni Ni As As Ni Ni As As Ni Ni As As Ni Ni As As Ni Ni As As Ni Ni As As Ni Ni As As Ni Ni As As Ni Ni As As Ni Ni As", "substrate_atoms": 54, "positions_from_the_learned_potential_A": [[-4.01, 5.24, 7.47], [-2.01, 9.75, 6.79], [-2.0, 8.52, 8.91], [-4.01, 7.09, 9.02], [-4.01, 5.65, 11.03], [-2.0, 9.89, 10.99], [-2.0, 8.5, 13.01], [-4.01, 7.08, 13.01], [-4.01, 5.67, 15.01], [-6.01, 4.25, 15.01], [-2.0, 8.5, 17.02], [-4.01, 7.08, 17.02], [-4.03, 5.63, 18.97], [-2.05, 9.93, 18.98], [-2.07, 8.37, 20.86], [-4.07, 7.02, 20.96], [-4.12, 5.52, 22.86], [-2.21, 9.93, 22.67], [-4.01, 10.91, 7.47], [2.0, 4.08, 6.79], [2.0, 2.85, 8.91], [-0.0, 1.43, 9.02], [-4.01, 11.32, 11.03], [2.0, 4.22, 10.99], [2.0, 2.83, 13.01], [0.0, 1.42, 13.01], [0.0, 0.0, 15.01], [2.0, 4.25, 15.01], [2.0, 2.83, 17.02], [0.0, 1.42, 17.02], [-0.02, 0.04, 19.1], [2.02, 4.21, 19.1], [1.97, 2.82, 21.17], [-0.02, 1.39, 21.22], [-0.1, 0.15, 23.47], [2.08, 4.13, 23.28], [-0.0, 5.24, 7.47], [-2.01, 4.08, 6.79], [-2.0, 2.85, 8.91], [-0.0, 7.09, 9.02], [0.0, 5.65, 11.03], [-2.0, 4.22, 10.99], [-2.0, 2.83, 13.01], [-0.0, 7.08, 13.01], [-0.0, 5.67, 15.01], [-2.0, 4.25, 15.01], [-2.0, 2.83, 17.02], [0.0, 7.08, 17.02], [0.05, 5.65, 18.96], [-1.97, 4.29, 18.98], [-1.92, 2.86, 20.95], [0.06, 7.2, 20.85], [0.26, 5.69, 22.69], [-1.88, 4.46, 22.8], [2.15, 3.61, 36.41], [2.18, 5.72, 35.29], [-3.89, 10.0, 35.29], [-5.87, 5.03, 34.38], [3.15, 5.03, 33.28], [-0.86, 1.49, 32.23], [-6.86, 5.74, 32.23], [-2.86, 9.28, 31.14], [2.15, 3.61, 30.15], [2.16, 5.73, 29.05], [-3.88, 9.99, 29.09], [-5.98, 5.11, 28.02], [3.08, 5.05, 26.87], [1.13, 4.36, 25.6], [-4.87, 8.6, 25.9], [-2.66, 9.21, 24.94], [-1.86, 6.44, 36.41], [-1.83, 8.55, 35.29], [0.12, 7.17, 35.29], [-1.86, 2.19, 34.38], [-0.86, 7.86, 33.28], [-4.87, 4.32, 32.23], [-2.86, 2.9, 32.23], [1.15, 6.45, 31.14], [-1.86, 6.45, 30.15], [-1.87, 8.59, 29.08], [0.15, 7.14, 29.05], [-1.78, 2.14, 27.99], [-0.89, 7.87, 27.01], [-2.89, 7.16, 26.05], [-0.87, 5.72, 26.1], [0.87, 6.67, 24.83], [0.15, 0.78, 36.41], [0.17, 2.88, 35.29], [-5.89, 7.17, 35.29], [-3.86, 7.86, 34.38], [1.15, 2.2, 33.28], [1.14, 4.32, 32.23], [-4.86, 8.57, 32.23], [-4.86, 6.45, 31.14], [0.14, 0.78, 30.15], [0.15, 2.89, 29.05], [-5.88, 7.18, 29.06], [-3.93, 7.91, 28.0], [1.08, 2.22, 26.84], [-0.94, 1.4, 25.6], [-6.92, 5.74, 25.84], [-4.84, 6.46, 24.94], [-3.86, 3.61, 36.41], [-3.84, 5.72, 35.29], [-1.88, 4.34, 35.29], [0.14, 5.03, 34.38], [-2.86, 5.03, 33.28], [-2.87, 7.16, 32.23], [-0.85, 5.74, 32.23], [-0.86, 3.61, 31.14], [-3.86, 3.61, 30.15], [-3.89, 5.74, 29.07], [-1.85, 4.33, 29.07], [0.25, 4.95, 27.96], [-2.87, 5.05, 27.01], [-4.87, 4.38, 26.13], [-2.87, 2.9, 26.13], [-1.03, 3.62, 24.91]], "relaxed_positions_A": [[-4.01, 5.24, 7.47], [-2.01, 9.75, 6.79], [-2.0, 8.52, 8.91], [-4.01, 7.09, 9.02], [-4.01, 5.65, 11.03], [-2.0, 9.89, 10.99], [-2.0, 8.5, 13.01], [-4.01, 7.08, 13.01], [-4.01, 5.67, 15.01], [-6.01, 4.25, 15.01], [-2.0, 8.5, 17.02], [-4.01, 7.08, 17.02], [-4.04, 5.64, 18.99], [-2.05, 9.93, 18.98], [-2.08, 8.4, 20.88], [-4.08, 7.04, 20.98], [-4.1, 5.53, 22.89], [-2.21, 9.99, 22.66], [-4.01, 10.91, 7.47], [2.0, 4.08, 6.79], [2.0, 2.85, 8.91], [-0.0, 1.43, 9.02], [-4.01, 11.32, 11.03], [2.0, 4.22, 10.99], [2.0, 2.83, 13.01], [0.0, 1.42, 13.01], [0.0, 0.0, 15.01], [2.0, 4.25, 15.01], [2.0, 2.83, 17.02], [0.0, 1.42, 17.02], [-0.02, 0.05, 19.11], [2.02, 4.22, 19.11], [1.96, 2.83, 21.2], [-0.03, 1.4, 21.23], [-0.11, 0.21, 23.52], [2.06, 4.15, 23.34], [-0.0, 5.24, 7.47], [-2.01, 4.08, 6.79], [-2.0, 2.85, 8.91], [-0.0, 7.09, 9.02], [0.0, 5.65, 11.03], [-2.0, 4.22, 10.99], [-2.0, 2.83, 13.01], [0.0, 7.08, 13.01], [0.0, 5.67, 15.01], [-2.0, 4.25, 15.01], [-2.0, 2.83, 17.02], [0.0, 7.08, 17.02], [0.05, 5.66, 18.98], [-1.99, 4.3, 18.97], [-1.92, 2.88, 20.94], [0.05, 7.21, 20.85], [0.22, 5.71, 22.71], [-1.89, 4.46, 22.82], [2.16, 3.62, 36.48], [2.18, 5.72, 35.36], [-3.88, 10.01, 35.36], [-5.86, 5.03, 34.45], [3.16, 5.03, 33.35], [-0.85, 1.49, 32.3], [-6.86, 5.74, 32.3], [-2.85, 9.28, 31.21], [2.16, 3.62, 30.22], [2.17, 5.73, 29.1], [-3.87, 10.0, 29.15], [-5.96, 5.1, 28.07], [3.09, 5.05, 26.93], [1.13, 4.36, 25.66], [-4.86, 8.61, 25.94], [-2.67, 9.21, 24.94], [-1.85, 6.45, 36.48], [-1.82, 8.55, 35.36], [0.13, 7.18, 35.36], [-1.85, 2.2, 34.45], [-0.85, 7.87, 33.35], [-4.86, 4.33, 32.3], [-2.85, 2.91, 32.3], [1.15, 6.45, 31.21], [-1.85, 6.45, 30.22], [-1.86, 8.59, 29.15], [0.16, 7.14, 29.1], [-1.78, 2.15, 28.04], [-0.89, 7.88, 27.05], [-2.88, 7.17, 26.08], [-0.86, 5.72, 26.14], [0.88, 6.68, 24.87], [0.16, 0.78, 36.48], [0.18, 2.89, 35.36], [-5.88, 7.18, 35.36], [-3.85, 7.86, 34.45], [1.15, 2.2, 33.35], [1.15, 4.33, 32.3], [-4.85, 8.57, 32.3], [-4.86, 6.45, 31.21], [0.15, 0.78, 30.22], [0.16, 2.89, 29.1], [-5.87, 7.18, 29.12], [-3.92, 7.92, 28.05], [1.09, 2.24, 26.89], [-0.95, 1.4, 25.66], [-6.92, 5.74, 25.89], [-4.85, 6.48, 24.97], [-3.85, 3.62, 36.48], [-3.83, 5.72, 35.36], [-1.87, 4.34, 35.36], [0.15, 5.03, 34.45], [-2.85, 5.03, 33.35], [-2.86, 7.16, 32.3], [-0.84, 5.74, 32.3], [-0.85, 3.62, 31.21], [-3.86, 3.62, 30.22], [-3.87, 5.75, 29.13], [-1.84, 4.32, 29.12], [0.25, 4.96, 28.01], [-2.87, 5.06, 27.05], [-4.86, 4.38, 26.14], [-2.87, 2.91, 26.17], [-1.01, 3.61, 24.94]], "largest_force_eV_per_A": 0.077}, "run_times": ["structure search with the learned potential PET-MAD and D3 (118 atoms): 186 s on 16 vCPUs (AMD EPYC).", "r²SCAN+rVV10 potentials and edges of a bulk crystal in our DFT code (2 atoms): 4 s on 16 vCPUs (AMD EPYC).", "HSE06 band edges of a bulk crystal in our DFT code (2 atoms): 6 s on 16 vCPUs (AMD EPYC).", "r²SCAN+rVV10 relaxation of a slab in our DFT code, 3 runs (54 to 118 atoms): 16 to 209 s each on 16 vCPUs (AMD EPYC, Intel Xeon).", "r²SCAN+rVV10 single point of a slab in our DFT code, 3 runs (54 to 118 atoms): 77 to 477 s each on 16 vCPUs (AMD EPYC)."]}